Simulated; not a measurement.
{"film": "amorphous In–Ga–Zn oxide (In:Ga:Zn = 1:3:6)", "defect": "one added Cl", "series": "Added Cl atoms in amorphous In–Ga–Zn oxide (In:Ga:Zn = 1:3:6), from site to site", "method": "Plane-wave PAW DFT in our DFT code, at the one k-point (¼, ¼, ¼) and at the film's own fixed lattice. r²SCAN found the structures, with the middle of a smooth cutoff at 330 eV in the searches and then at 540 eV. HSE06, DD-PBE0 and HISS are single points at those structures, at 510 eV. DD-PBE0 has 1/ε∞ = 0.288 of exact exchange, by the film's calculated ε∞, and HISS is a double range-separated hybrid. An even number of electrons was relaxed without spin, and then tested for a lower magnetic state in r²SCAN, but not in the hybrids. \"HSE06, relaxed\" is no single point, but has each structure converged again in HSE06. At each charge DFT relaxed starting structures about the site. Where a first round of those gave a form of the wanted sort, with an even number of electrons, a learned potential proposed more. The lowest form of that sort was taken, which needn't be the lowest in the cell. Where hops were searched, it then settled, step by step, into any lower minimum that it reaches with its charge kept, either over less than 0.2 eV or, if that minimum is no hop away, by a way no higher than its lowest hop. The film wasn't annealed about it. Only the ion Cl⁻ was searched, between the film's atoms or in the place of an O that it pushes out. The first starts lay within about 3.5 Å of the chosen O, and were followed wherever they relaxed to. A hop moves the defect by over 1.5 Å, or changes which anions are bonded to each other. It keeps its charge all the way, and in r²SCAN has a barrier back of at least 0.15 eV. Ways on which the charge leaves for a band weren't aimed at, and don't count. A move of under 2.5 Å counts only if the ion both loses a metal and gains one. Changing places with an O was hardly searched. A hop may only cross the void that it's in, and leaving that can take several times as much, so the lowest doesn't show how mobile it is. A hop's barrier is r²SCAN's highest saddle over the start, with no zero-point energy or correction for images. Where it has several, those within 0.1 eV of that one were tested too, and some lower ones, as where its prefactor is large. Its rate adds the waiting time over any of them that lengthens the wait by a quarter or more in some method. An untested one may still be the slowest. A rate is along that one way, and counts no time in any minimum but the start. A hop's end may fall further. A single hop may be undone, so these aren't the activation energies of diffusion. Climbing-image nudged elastic bands (NEBs) ran towards the likeliest neighbouring minima. A saddle was sought at each hump, and any that converged was relaxed down both sides, until saddles, or NEBs with no hump, joined the two ends, or a few rounds had run. The lowest hops found are given, with each sort of end in turn. Rates are from harmonic transition-state theory with quantum modes and no thermal expansion, times Skodje and Truhlar's tunnelling factor for a parabolic barrier. A prefactor is one saddle's rate divided by exp(−barrier/kT), so it includes the zero-point energy, which the barrier leaves out. Every method's rate has r²SCAN's prefactor, in which any other mode within 15 cm⁻¹ of zero counts as 15. The modes are the whole cell's, at the lower cutoff. Structures and charges are r²SCAN's. A way that was still unjoined after a few rounds of NEBs was dropped, unless those put it under every joined hop, in which case more were run. In, Ga and Zn count as bonded to O, F or N within 2.65, 2.35 and 2.5 Å, and to Cl within 0.35 more. Two anions are bonded within 2.1 Å, or 2.3 with Cl. A metal's count of O leaves out an added O₂. Its bond to O is broken or made if it passes that length by 0.15 Å on both sides.", "film's_making": "The film is modelled by 8 cubic, periodic and stoichiometric cells of 154 atoms, with no surface and no hydrogen of their own. A learned potential cooled each from a melt, at 10 K/ps from 1,900 to 700 K, at no pressure. r²SCAN relaxed the cells to zero pressure, though a cube keeps a shear stress of about 1 GPa, and aged them: it put a vacancy (neutral, and +2) or a proton at each O, or a hydride beside each metal atom, relaxed, undid that and relaxed again, and kept any form that was over 0.04 eV lower with no O–O or metal–metal bond. A wider search can still find lower ones. A sputtered or ALD film isn't made so, and its structure may differ.", "known_errors": "At 14 sites of seven such defects in two compositions, r²SCAN's search was repeated with about twice the starts and paths. Two, of F and Cl in an O's place, found lower starts and hadn't ended. Of the others' 14 lowest barriers, eight stayed within 0.05 eV, and six fell, by 3 to 23%, so a lower hop is often missed. Converged again in cells four times as large, in r²SCAN at the lower cutoff, 13 barriers moved by 0.06 eV (root mean square; 4% of their mean), and one of them by about 20%. Another, which moves 26 atoms, didn't converge there. At the same structures, 94 r²SCAN barriers, none of them O₂'s, differed in VASP by 0.05 eV (root mean square; 4% of their mean), and the oxide ion's by 9%. Against the RPA at the same structures, 131 barriers of F, Cl, N₂ and the oxide ion differed by 8% in r²SCAN, 4% in HSE06, 5% in DD-PBE0 and 14% in HISS (root mean squares, over their mean of 1.3 eV). These defects' prefactors weren't tested, and nor was the harmonic approximation.", "lab_check": "We know of no measured barrier or rate that is surely this defect's, so these values are unchecked.", "cell": {"atoms": "In7 Ga21 Zn42 O84", "side_Å": 12.53, "film's_density_g/cm³": 5.44}, "site": "cell 3, site 120, an O that was chosen at random, apart from its cell's others", "charges": [{"charge": "−1", "start": {"it_is": "a chloride ion", "its_anions": [{"atom": "Cl", "its_metals_(and_how_many_O_each_has)": "Zn at 2.36 Å (3 O), Zn at 2.51 Å (3 O)", "Bader_charge_e": -0.69}]}, "search": "21 relaxations at neighbouring places, 27 NEBs and 14 saddles, some of which may be the same", "hops": [{"hop": "Cl moves to another place", "its_move_Å": 3.14, "its_metals": {"kept": "Zn", "lost": "Zn", "gained": "GaZn2"}, "saddles_on_the_way": 1, "film's_change": {"furthest_move": "Cl by 3.14 Å", "move_over_0.5_Å": "1 Cl, 4 Zn and 4 O", "bonds_broken": "6 Zn–O", "bonds_made": "6 Zn–O"}, "saddle": {"its_unstable_mode_moves_most": "Zn", "its_anions": [{"atom": "Cl", "its_metals_(and_how_many_O_each_has)": "Zn at 2.38 Å (4 O), Zn at 2.45 Å (3 O)", "Bader_charge_e": -0.7}], "atoms_within_3.5_Å_of_the_moving_Cl_xyz": "Cl 0.00 0.00 0.00; Zn -0.02 -1.72 1.65; Zn -2.05 1.15 -0.70; O -0.65 2.16 -1.54; Zn 0.79 1.42 2.39; Zn 0.39 0.96 -2.69; O -0.30 -2.87 0.18; Ga 0.95 -2.63 -1.08; O 0.48 -0.38 2.95; O 1.61 2.40 0.96; O 2.46 -1.59 -1.00; O -3.13 -0.33 -0.93; Zn -2.94 -1.54 0.46", "imaginary_wavenumber_cm⁻¹": 55}, "end": {"it_is": "a chloride ion", "its_anions": [{"atom": "Cl", "its_metals_(and_how_many_O_each_has)": "Zn at 2.46 Å (3 O), Ga at 2.50 Å (4 O), Zn at 2.58 Å (3 O), Zn at 2.60 Å (4 O)", "Bader_charge_e": -0.69}]}, "end_over_the_start_eV": {"r²SCAN": 1.31, "HSE06": 1.36, "DD-PBE0": 1.38, "HISS": 1.45, "HSE06, relaxed": 1.35}, "barrier_eV": {"r²SCAN": 1.48, "HSE06": 1.52, "DD-PBE0": 1.53, "HISS": 1.59, "HSE06, relaxed": 1.52}, "barrier's_range_across_methods": {"eV": 0.11, "percent_of_their_mean": 7}, "zero-point_change_eV": -0.01, "rates": {"100 °C": {"prefactor_THz": 4.6, "log10_of_the_rate_per_second": {"r²SCAN": -7.3, "HSE06": -7.9, "DD-PBE0": -8.1, "HISS": -8.8, "HSE06, relaxed": -7.9}, "range_in_decades": 1.5}, "250 °C": {"prefactor_THz": 4.6, "log10_of_the_rate_per_second": {"r²SCAN": -1.6, "HSE06": -2.0, "DD-PBE0": -2.1, "HISS": -2.7, "HSE06, relaxed": -2.0}, "range_in_decades": 1.1}, "400 °C": {"prefactor_THz": 4.6, "log10_of_the_rate_per_second": {"r²SCAN": 1.6, "HSE06": 1.3, "DD-PBE0": 1.2, "HISS": 0.8, "HSE06, relaxed": 1.3}, "range_in_decades": 0.8}}}, {"hop": "Cl moves to another place", "its_move_Å": 3.02, "its_metals": {"kept": "none", "lost": "Zn2", "gained": "GaZn2"}, "saddles_on_the_way": 1, "film's_change": {"furthest_move": "Cl by 3.02 Å", "move_over_0.5_Å": "1 Cl, 5 O, 3 Zn and 1 Ga", "bonds_broken": "3 Zn–O", "bonds_made": "3 In–O and 2 Zn–O"}, "saddle": {"its_unstable_mode_moves_most": "O", "its_anions": [{"atom": "Cl", "its_metals_(and_how_many_O_each_has)": "Zn at 2.36 Å (3 O), Zn at 2.42 Å (4 O)", "Bader_charge_e": -0.67}], "moving_O's_metals": "Ga at 1.84 Å (4 O), Zn at 1.95 Å (5 O), In at 2.15 Å (6 O)", "atoms_within_3.5_Å_of_the_moving_O_xyz": "O 0.00 0.00 0.00; Ga 1.76 0.28 -0.46; Zn -0.05 1.02 1.66; In -1.93 -0.95 0.07; O -1.63 -0.10 2.00; O 1.83 1.75 0.73; O 1.51 0.32 -2.32; O -0.93 -1.97 -1.74; O -2.41 0.46 -1.60; Cl 2.04 -2.29 0.48; In -1.86 2.39 -1.15; Zn 0.35 -1.11 -3.05; Zn 0.00 -3.25 -0.39; O 1.25 0.30 3.12; O 0.10 3.16 -1.46", "imaginary_wavenumber_cm⁻¹": 77}, "end": {"it_is": "a chloride ion", "its_anions": [{"atom": "Cl", "its_metals_(and_how_many_O_each_has)": "Ga at 2.35 Å (4 O), Zn at 2.37 Å (3 O), Zn at 2.46 Å (4 O)", "Bader_charge_e": -0.64}]}, "end_over_the_start_eV": {"r²SCAN": 1.11, "HSE06": 1.24, "DD-PBE0": 1.21, "HISS": 1.14, "HSE06, relaxed": 1.22}, "barrier_eV": {"r²SCAN": 1.52, "HSE06": 1.56, "DD-PBE0": 1.53, "HISS": 1.44, "HSE06, relaxed": 1.56}, "barrier's_range_across_methods": {"eV": 0.13, "percent_of_their_mean": 8}, "zero-point_change_eV": 0.05, "rates": {"100 °C": {"prefactor_THz": 0.63, "log10_of_the_rate_per_second": {"r²SCAN": -8.7, "HSE06": -9.3, "DD-PBE0": -8.8, "HISS": -7.6, "HSE06, relaxed": -9.3}, "range_in_decades": 1.7}, "250 °C": {"prefactor_THz": 0.85, "log10_of_the_rate_per_second": {"r²SCAN": -2.7, "HSE06": -3.1, "DD-PBE0": -2.8, "HISS": -1.9, "HSE06, relaxed": -3.1}, "range_in_decades": 1.2}, "400 °C": {"prefactor_THz": 0.96, "log10_of_the_rate_per_second": {"r²SCAN": 0.6, "HSE06": 0.3, "DD-PBE0": 0.6, "HISS": 1.2, "HSE06, relaxed": 0.3}, "range_in_decades": 1.0}}}], "barriers_of_the_other_hops_that_were_found,_in_r²SCAN_at_the_lower_cutoff_eV": [2.25, 2.39, 2.7]}], "note_on_the_runs": "A run of rough relaxations has up to four, with the time of all and the steps of the longest.", "run_times": ["rough r²SCAN relaxations of a search, in our DFT code, 6 runs (155 atoms): 204 to 1,695 s each on 4 vCPUs (AMD EPYC, Intel Xeon).", "rough r²SCAN bands, with their saddles and descents, in our DFT code, 27 runs (155 atoms): 169 to 2,999 s each on 4 vCPUs (AMD EPYC, AMD EPYC 9755, Intel Xeon).", "r²SCAN saddle search and single point, in our DFT code, 2 runs (155 atoms): 225 to 288 s each on 8 vCPUs (AMD EPYC 9755).", "single points in HSE06, DD-PBE0, HISS, with the search for lower states, in our DFT code, 4 runs (155 atoms): 37 to 42 s each on one H100.", "HSE06 saddle search and single point, in our DFT code, 2 runs (155 atoms): 24 s each on one H100.", "r²SCAN relaxation and single point, in our DFT code, 2 runs (155 atoms): 193 to 224 s each on 8 vCPUs (AMD EPYC 9755).", "HSE06 relaxation and single point, in our DFT code, 2 runs (155 atoms): 22 to 24 s each on one H100.", "the whole cell's rough r²SCAN force constants, by finite differences, in our DFT code, 2 runs (155 atoms): 150 s each on one H100.", "the whole cell's rough r²SCAN force constants, by finite differences, in our DFT code (155 atoms): 9,053 s on 4 vCPUs (AMD EPYC)."]}